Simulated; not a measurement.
{"title": "Diffusion of B through Pt, as an interstitial", "series": ["B in elemental metals, between the sites", "Light impurities in Pt, between the sites"], "method": "Plane-wave PAW DFT in VASP 6.6.1, in a neutral periodic cell of the ideal crystal, of fixed size, with no spin–orbit coupling. The supercells have no spin, though PBEsol tested the guest's main structures for a moment. The learned potentials PET-OMat-S 1.0 and PET-MAD-S 1.6 proposed structures and shaped the optimiser's steps, and give none of the values. r²SCAN relaxed them with quicker settings: a coarse 2×2×2 k-mesh, a smearing of 0.2 eV, a cutoff of 400 eV, and softer PAW datasets, some with fewer semicore shells. Those also gave the guest's force constants, by central differences with the host held still. Its final energies are single points at 500 eV, with the recommended or harder datasets, on a 5×5×5 mesh in the coarse mesh's density (Harris's energy), extrapolated from a smearing of 0.1 eV to none. For those each structure was given any symmetry that it had within 0.1 Å, and stretched to those datasets' lattice, which was relaxed at 800 eV. r²SCAN+rVV10, PBEsol and RPBE gave single points at those structures on the coarse mesh, stretched to each one's own lattice (for r²SCAN+rVV10 only to first order, by the pressure), and take r²SCAN's correction for the mesh and its force constants. Each relaxed its own gases and elements.", "search": "Between them the potentials found 5 forms and tried 48 paths. r²SCAN's runs on those that could matter numbered 3 for single points, 1 for relaxations and 1 for searches for saddles. Each new saddle that converged was followed down to its ends. Twenty random cases were searched again, harder and from another seed but with the same potentials. They gave no path that was over 0.02 eV (1%) lower. The guest may push out a host atom that stays near, but the crystal has no other defect. In a real film, grain boundaries are often much faster than the lattice.", "definitions": "A migration barrier is the highest saddle of the lowest path found on which the guest can travel without end in those directions, over its lowest form. Directions are on the conventional cell's three axes. The diffusivity is a lone interstitial's, from harmonic transition-state theory for each hop found, summed over the crystal's network of them. It counts only the guest's own vibrations, and leaves out the host's, tunnelling, recrossing, expansion, melting and changes of phase. The theory fails where a barrier is under a few kT, and an error of 0.1 eV is 0.75 decades at 400 °C. The activation energy and D₀ are those of the tangent to ln D against 1/kT. The permeability is the interstitials' steady flux times a film's thickness, with 1 bar of each named gas on one side and no guest on the other. It assumes a dilute solution, surfaces in equilibrium with the gases, and that no compound of the guest forms, so under a reactive gas it's only a coefficient, to be scaled down to the guest's real activity. A relaxation volume is the defect's swelling of the crystal at a fixed shape: the rise in the cell's pressure times its volume, over the bulk modulus for an even scaling of the perfect crystal. A free crystal's can differ much where the crystal is anisotropic or its atoms shift under pressure, and a small one even in sign. The strain energy is roughly what the even swelling would release, and hasn't been taken off.", "known_errors": "The main method was set against measurements of B, C, N or O in metals, few of which are the metals of chips: 17 activation energies were off by 11% on average (0.16 eV, at worst 0.59, and 8 too high), and their changes between hosts by 43%, with the right sign in 26 of the 27 large ones; 14 diffusivities were off by 1.3 decades on average (at worst 2.8, and 2 too high). That missed our marks for the diffusivities. Any other quantity here is unchecked. In tests, a still finer mesh moved barriers by up to 0.04 eV (3%) in eight cases, harder datasets at 600 eV by up to 0.01 eV (1%) in six, and a self-consistent density by as much in five. The fine mesh's own correction can be 0.2 eV (about 10%), so the path that the coarse one chose may not be quite the lowest. The cell's size wasn't tested. Relaxation volumes come from the coarse mesh, and were up to 12% off for five interstitials, and probably about 20% for copper's vacancy, though one doubtful test gave 50%. A hop that seemed to lie well under the highest had only one single point, which can miss its top.", "doubts": ["In tests with spin in another program, r²SCAN gave this crystal moments, alone or around a vacancy, which are probably an error of that functional. These runs leave them out."], "host": {"name": "Pt", "structure": "face-centred cubic", "space_group": "Fm-3m (225)", "r²SCAN lattice constants, Å": [3.944, 3.944, 3.944], "r²SCAN bulk modulus, under a uniform stretch with no relaxation, GPa": 271, "supercell": "108 sites, about 12 Å or more from their images"}, "traps": "In r²SCAN, a vacancy binds this guest by 0.21 eV. Such traps lower the effective diffusivity, but not the steady permeation by interstitials.", "values": {"migration barrier in all three dimensions, eV": {"static": {"r²SCAN": 1.22, "r²SCAN+rVV10": 1.25, "PBEsol": 1.34, "RPBE": 1.16}, "with zero-point energies": {"r²SCAN": 1.2, "r²SCAN+rVV10": 1.24, "PBEsol": 1.33, "RPBE": 1.15}}, "agreement": "r²SCAN, r²SCAN+rVV10, PBEsol and RPBE put the lowest static barrier from 1.16 to 1.34 eV, a spread of 15% of r²SCAN's value.", "diffusivity": {"log₁₀ D, with D in m²/s": {"100 °C": {"r²SCAN": -22.6, "r²SCAN+rVV10": -23.0, "PBEsol": -24.2, "RPBE": -21.8}, "400 °C": {"r²SCAN": -15.2, "r²SCAN+rVV10": -15.5, "PBEsol": -16.2, "RPBE": -14.8}, "800 °C": {"r²SCAN": -11.8, "r²SCAN+rVV10": -12.0, "PBEsol": -12.4, "RPBE": -11.6}}, "activation energy at 400 °C, eV": {"r²SCAN": 1.22, "r²SCAN+rVV10": 1.25, "PBEsol": 1.34, "RPBE": 1.17}, "log₁₀ D₀ at 400 °C, with D₀ in m²/s": {"r²SCAN": -6.1, "r²SCAN+rVV10": -6.1, "PBEsol": -6.1, "RPBE": -6.1}}, "log₁₀ of the permeability, in atoms m⁻¹ s⁻¹": {"under B₂H₆ and H₂": {"100 °C": {"r²SCAN": 17.0, "r²SCAN+rVV10": 16.9, "PBEsol": 14.2, "RPBE": 18.5}, "400 °C": {"r²SCAN": 21.8, "r²SCAN+rVV10": 21.8, "PBEsol": 20.2, "RPBE": 22.7}, "800 °C": {"r²SCAN": 24.2, "r²SCAN+rVV10": 24.2, "PBEsol": 23.2, "RPBE": 24.7}}}}, "the lowest form, in r²SCAN": {"form": "The guest lies 1.97 Å from the nearest site, which is one of Pt.", "guest's nearest atoms' distances, Å": {"Pt": [2.08, 2.08, 2.08, 2.08, 2.08, 2.08]}, "guest's Bader charge, e": 0.65, "guest's Bader volume, Å³": 4.5, "quanta of the guest's vibrations, meV": [73, 73, 73], "relaxation volume, Å³": 10.0, "strain energy of the fixed cell, eV": 0.05, "atoms around the guest (x y z from it, Å)": "Pt 0.00 -2.08 0.00; Pt -2.08 0.00 0.00; Pt 0.00 0.00 -2.08; Pt 0.00 0.00 2.08; Pt 2.08 0.00 0.00; Pt 0.00 2.08 0.00; Pt -1.99 -1.99 -1.99; Pt -1.99 -1.99 1.99; Pt 1.99 -1.99 -1.99; Pt 1.99 -1.99 1.99; Pt -1.99 1.99 -1.99; Pt -1.99 1.99 1.99; Pt 1.99 1.99 -1.99; Pt 1.99 1.99 1.99"}, "the highest saddle for travel in all three dimensions, in r²SCAN": {"on a hop in which": "the guest moves 1.7 Å", "form": "The guest lies 1.61 Å from the nearest site, which is one of Pt.", "guest's nearest atoms' distances, Å": {"Pt": [1.93, 1.93, 1.93, 2.24]}, "guest's Bader charge, e": 1.21, "guest's Bader volume, Å³": 3.9, "quanta of the guest's vibrations across the path, meV": [95, 95], "relaxation volume, Å³": 12.7, "strain energy of the fixed cell, eV": 0.08, "atoms around the guest (x y z from it, Å)": "Pt 0.76 -1.60 -0.76; Pt -1.60 0.76 -0.76; Pt 0.76 0.76 1.60; Pt -1.29 -1.29 1.29; Pt 0.59 0.59 -2.58; Pt 2.58 0.59 -0.59; Pt 0.59 2.58 -0.59; Pt -1.37 -1.37 -2.60; Pt 2.60 -1.37 1.37; Pt -1.37 2.60 1.37"}, "path": {"about": "These hops can be repeated without end, with any steps between forms that differ by under 0.35 Å, which are taken to have no barrier and aren't listed. Energies here are r²SCAN's with the quicker settings, which can be 0.1 eV or more off, over form A, which is the lowest. A form with no energy wasn't fully relaxed in DFT, and its shape may be a learned potential's.", "forms": {"A": {"energy, eV": 0.0, "form": "The guest lies 1.97 Å from the nearest site, which is one of Pt.", "guest's nearest atoms' distances, Å": {"Pt": [2.08, 2.08, 2.08, 2.08, 2.08, 2.08]}}, "B": {"energy, eV": null, "form": "The guest lies 1.7 Å from the nearest site, which is one of Pt.", "guest's nearest atoms' distances, Å": {"Pt": [1.97, 1.97, 1.97, 1.97]}}}, "hops": [{"from": "A", "to": "B", "in which": "the guest moves 1.7 Å", "top, eV": 1.28}, {"from": "B", "to": "A", "in which": "the guest moves 1.7 Å", "top, eV": 1.28}]}, "run_times": ["a perfect crystal, relaxed in r²SCAN in VASP, 4 runs (1 to 12 atoms): 50 to 417 s each on 32 vCPUs (AMD EPYC, Intel Xeon).", "a perfect crystal, relaxed in PBEsol in VASP, 3 runs (1 to 12 atoms): 38 to 209 s each on 32 vCPUs (AMD EPYC, Intel Xeon).", "a perfect crystal, relaxed in RPBE in VASP, 3 runs (1 to 12 atoms): 44 to 324 s each on 32 vCPUs (AMD EPYC).", "a perfect crystal, relaxed in r²SCAN+rVV10 in VASP, 3 runs (1 to 12 atoms): 81 to 400 s each on 32 vCPUs (AMD EPYC, Intel Xeon).", "a reference gas, relaxed in r²SCAN in VASP, with its vibrations, 2 runs (2 to 8 atoms): 197 to 926 s each on 16 vCPUs (AMD EPYC).", "a reference gas, relaxed in PBEsol in VASP, with its vibrations, 2 runs (2 to 8 atoms): 195 to 347 s each on 16 vCPUs (AMD EPYC).", "a reference gas, relaxed in RPBE in VASP, with its vibrations, 2 runs (2 to 8 atoms): 90 to 338 s each on 16 vCPUs (AMD EPYC).", "a reference gas, relaxed in r²SCAN+rVV10 in VASP, with its vibrations, 2 runs (2 to 8 atoms): 550 to 2,376 s each on 16 vCPUs (AMD EPYC).", "single points in r²SCAN and r²SCAN+rVV10 in VASP, with Bader charges by critic2, and r²SCAN's levels on the fine mesh, 3 runs (108 to 109 atoms): 2,286 to 3,878 s each on 32 vCPUs (AMD EPYC).", "a PBEsol single point in VASP, on the coarse mesh, 3 runs (108 to 109 atoms): 823 to 1,002 s each on 16 vCPUs (AMD EPYC).", "a RPBE single point in VASP, on the coarse mesh, 3 runs (108 to 109 atoms): 842 to 1,008 s each on 16 vCPUs (AMD EPYC).", "a search for forms and paths with the learned potential PET-OMat-S 1.0, which only proposes structures (109 atoms): 700 s on 8 vCPUs (AMD EPYC).", "a search for forms and paths with the learned potential PET-MAD-S 1.6, which only proposes structures (109 atoms): 1,210 s on 8 vCPUs (AMD EPYC).", "the choice of the next runs, with any further paths from the learned potential PET-OMat-S 1.0, 3 runs: 1 to 2 s each on 4 vCPUs (AMD EPYC, Intel Xeon).", "a r²SCAN single point in VASP, to screen a proposed structure, 3 runs (109 atoms): 1,365 to 1,827 s each on 16 vCPUs (AMD EPYC).", "a r²SCAN relaxation in VASP, with the guest's force constants (109 atoms): 1,713 s on 32 vCPUs (Intel Xeon).", "a r²SCAN search for a saddle in VASP, with the guest's force constants and a descent to its ends (109 atoms): 3,907 s on 32 vCPUs (AMD EPYC).", "PBEsol single points in VASP, with and without spin, 2 runs (109 atoms): 1,522 to 1,531 s each on 16 vCPUs (AMD EPYC)."]}